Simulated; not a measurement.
{"series": "Adsorption of pyridine on NHx-ended nitrides, beyond DFT", "what_changes": "the nitride", "about": "These values are gathered from the members' own records, and the series may have further members that aren't given here. A pair of members is compared in the methods that have both. The methods disagree on it if two put it in opposite orders, each by more than any stated margin, and it's otherwise too close to tell if one is within that margin. Signs are counted likewise. A percentage is null where the mean size is within the margin. Agreement between methods doesn't show that they're right.", "quantities": [{"quantity": "adsorption energy, in eV", "methods_and_checks": ["Plane-wave PAW DFT, with one adsorbate in a periodic slab's cell. A learned potential proposed the poses, r²SCAN+rVV10 relaxed the best, and the other functionals took its lowest structure, which they relaxed again on metals and left as it was elsewhere, so another form may be lower in them. Each value is for the lowest structure found in which the adsorbate stays whole, counted from the clean slab and the free adsorbate, and is negative for binding. A member that reacted in every start, or in effect in its lowest structure, is missing. Reactions weren't searched for and no barrier was calculated, so a member with no remark on a lower product may be only metastable too. Members can also differ in their cell, as each one's coverage shows, and unlike surfaces in their slab's thickness and in how fully they're ended. The methods beyond DFT are single points on r²SCAN+rVV10's structures. The RPA takes the whole slab and PBEsol's orbitals, and rSE adds renormalised single excitations. A CCSD(T)-corrected value is RPA+rSE's on the slab, or failing that r²SCAN+rVV10's, plus CCSD(T)'s difference from it on a capped cluster."], "members": [{"member": "β-Si₃N₄(0001) with 6.0 NH₂ and 6.0 NH per nm²", "note": "0.7 per nm²; no bond to the surface; in r²SCAN+rVV10 its class is unchecked against measurements; in CCSD(T) its class is unchecked against measurements", "CCSD(T)-corrected": -0.37, "RPA+rSE": -0.38, "RPA": -0.31, "r²SCAN+rVV10": -0.42, "rev-vdW-DF2": -0.35, "RPBE-D3": -0.43, "HSE06-D3": -0.45, "ωB97M-V": -0.46}, {"member": "TiN(111), with a full layer of NH in the places of the next N", "note": "1.1 per nm²; no bond to the surface; in r²SCAN+rVV10 its class is unchecked against measurements; in RPA its class is unchecked against measurements", "RPA": -0.35, "r²SCAN+rVV10": -0.47, "rev-vdW-DF2": -0.41, "vdW-DF2": -0.43}], "agreement": {"margin": 0.05, "all methods": {"on_each_member's_sign": {"agree": 2, "disagree": 0}, "on_each_pair's_order": {"agree": 0, "disagree": 0, "too_close_to_tell": 1}}, "r²SCAN+rVV10 against RPA": {"on_each_member's_sign": {"agree": 2, "disagree": 0}, "on_each_pair's_order": {"agree": 0, "disagree": 0, "too_close_to_tell": 1}, "mean_difference": -0.115, "mean_absolute_difference_as_percent_of_the_mean_size": 34.8, "mean_absolute_difference_in_changes_between_members_as_percent_of_their_mean_size": null}, "rev-vdW-DF2 against RPA": {"on_each_member's_sign": {"agree": 2, "disagree": 0}, "on_each_pair's_order": {"agree": 0, "disagree": 0, "too_close_to_tell": 1}, "mean_difference": -0.05, "mean_absolute_difference_as_percent_of_the_mean_size": 15.2, "mean_absolute_difference_in_changes_between_members_as_percent_of_their_mean_size": null}}}]}